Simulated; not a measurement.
{"property": "local vibrational modes of a defect", "host": "α-Al₂O₃", "formula": "Al2O3", "defect": "C on a site of Al paired with Cl on a site of O", "symbol": "C_Al–Cl_O", "charge": "+1", "space_group_of_the_host": "R-3c", "series": ["Local modes of C on a site of Al paired with another defect, in α-Al₂O₃", "Local modes of C_Al–Cl_O in α-Al₂O₃, by charge", "Local modes of C_Al–Cl_O(+1) across hosts"], "method": "Every value is calculated by DFT, and not measured, in the plane-wave PAW program VASP 6.6.1, and is in the meta-GGA r²SCAN unless it's under another method's name. The cell has 80 sites, on the lattice of r²SCAN in our DFT code, with one mean-value k-point, a cutoff of 500 eV and the PAW files Al, C_GW_new, Cl_GW and O_GW_new. Its charge has a uniform background, and its forces no correction for that. Each run began with a rough one in PBEsol, from neutral atoms, whose mismatch in charge can set off a BRMIX warning there. The form and spin that it starts from were the lowest at this charge in HSE06, in a search of many sites, shapes and spins in our DFT code, on an earlier build, in which this charge is stable for some Fermi levels. That leaves out states whose carrier spreads into the host's bands. Such a search misses a lower form in about 4% of cases. r²SCAN relaxed that start, and moved the light atom (C#1) by ±0.02 Å along three axes. The other force constants began as the perfect supercell's in r²SCAN, with guessed springs for new bonds. Those that a local mode needs were then calculated, by further moves along it, until at least 95% of it lay along calculated moves. That analysis is by our own code. To compare methods, the screened hybrid HSE06 and the GGAs PBEsol and RPBE were each set to relax the defect in that cell, and to move it there along the highest of those modes, up to three (only the highest of a degenerate set), allowing for a small change in their shape. All keep that one lattice. Each method's own would change its values. There is no dispersion term, spin–orbit coupling, temperature or zero-point expansion of the lattice.", "lab_check": "For modes of heavier atoms, r²SCAN passed a check against 45 measured lines in semiconductors, with none in an oxide. It found no mode for one. Its harmonic values of the rest were 2.0% off on average and 9% at worst, and its changes between defects in one host were 8% off, with the right sign in 269 of the 270 that were over 3%. HSE06 was about 2% off, and PBEsol and RPBE 3 to 4% too low. Over both H and heavier atoms, 45 isotope shifts were 4.6% off. Most of the measured lines were read in abstracts, reviews and tables, and no mode in a gap of the host's bands was among them.", "known_error": "In 95 defects in oxides, nitrides and other crystals with wide gaps, a cell of about twice this size changed local modes by 0.5% on average and 2.6% at most, but for one that relaxed otherwise. A 2×2×2 k-mesh changed those of about 120 defects by 0.2% on average and 3% at most. Harder PAW files at 950 eV changed 115 defects' modes by 0.5% on average and 7% at most. Moving every atom changed three defects' by at most 0.2%. A mode near a band's edge can count as local in one cell and not in another, and one can be missed if it's weakly localised, above all in a gap, or if it lies mostly on a displaced neighbour. Under 1,000 cm⁻¹ HSE06's values, which come from its forces, are now and then rough. ", "definitions": "A local mode here lies outside the perfect crystal's phonon bands (over 1% above their top, or in a gap and 2.5% clear of them), and has at least 30% of its kinetic energy on the light atoms and their neighbours. The defect's other atoms may have modes of their own, which are given apart, and only where they were calculated and lie over 2% above the bands. The point group is that of the atoms within about 3 Å of the defect, to 0.05 Å. Modes that it makes degenerate are given as one, at their mean, since the cell's shape and its k-points can split them, and can lower the point group too. Wavenumbers are harmonic unless they're called anharmonic, and are for each element's commonest isotope. Whether a mode shows in infrared absorption or Raman scattering isn't calculated. A light atom's force constants and own wavenumbers are with every other atom held, along its three principal axes, and aren't lines of a spectrum. Its quartiles are those of the wavenumbers among which its kinetic energy along that axis is shared once all atoms move. Inside the host's bands these are rough, since they rest mostly on the perfect crystal's force constants, and are no sharp lines. A small v is a vacancy.", "structure_in_r²SCAN": {"shape": "One Cl lies on a 4-fold site of O, with 3 Al at 2.12 to 2.27 Å, 1 C at 2.38 Å and 7 O at 2.68 to 2.75 Å. One C lies 0.82 Å from a 6-fold site of Al, with 3 O at 1.36 to 1.42 Å. Those two atoms are 2.38 Å apart.", "point_group": "C1", "atoms_Å": {"C#1": "0.000 0.000 0.000", "O#2": "0.968 0.720 -0.622", "O#3": "-1.167 -0.408 -0.685", "O#4": "-0.413 0.573 1.230", "Cl#5": "1.103 -1.986 -0.702"}, "largest_force_left_eV/Å": 0.009}, "electrons_in_r²SCAN": {"net_spin_μB": 1, "moments_in_the_atoms'_spheres_μB": {"C#1": 0.53}, "least_gap_within_one_spin_at_the_k_point_eV": 5.23, "energies_of_other_net_spins_above_it_unrelaxed_eV": {"3 μB": 7.58}}, "top_of_the_host's_phonon_bands_in_r²SCAN": "877 cm⁻¹, from the force constants of a perfect cell of 190 sites. Those lack the long-range field of the longest longitudinal optical waves, which may lie higher, or in a gap. Without that field a gap among the optical bands can also close, and a mode in it then isn't listed.", "local_modes": [{"r²SCAN_wavenumber_cm⁻¹": 1163, "degeneracy": 1, "lies": "33% above the host's phonon bands", "motion": "It mainly stretches O#2–C#1.", "shares_of_its_kinetic_energy": {"C#1": 0.68, "O#2": 0.25}, "moves_for_a_longest_of_1": {"C#1": "-0.77 -0.40 0.49", "O#2": "0.33 0.31 -0.28", "O#3": "0.09 0.04 -0.04", "O#4": "0.09 0.01 -0.05"}, "changes_of_bonds_with_those_moves": {"C#1–O#2": 1.51, "C#1–O#3": -0.59, "C#1–O#4": -0.56}, "direction_of_C#1's_move": "61° from the c axis", "isotopes_in_r²SCAN": [{"change": "¹³C in place of ¹²C at C#1", "wavenumber_cm⁻¹": 1133, "shift_cm⁻¹": -30.5}, {"change": "¹⁸O in place of ¹⁶O at O#2", "wavenumber_cm⁻¹": 1147, "shift_cm⁻¹": -15.5}], "by_method_cm⁻¹": {"r²SCAN": 1163, "HSE06": 1217, "PBEsol": 1154, "RPBE": 1137}, "methods'_range_as_%_of_their_mean": 6.9}, {"r²SCAN_wavenumber_cm⁻¹": 1014, "degeneracy": 1, "lies": "16% above the host's phonon bands", "shares_of_its_kinetic_energy": {"C#1": 0.63, "O#4": 0.13, "O#3": 0.09, "O#2": 0.02}, "moves_for_a_longest_of_1": {"C#1": "-0.32 -0.41 -0.85", "O#2": "0.07 0.05 0.13", "O#3": "0.20 0.08 0.24", "O#4": "0.00 0.21 0.33"}, "changes_of_bonds_with_those_moves": {"C#1–O#3": -1.11, "C#1–O#4": 1.18}, "direction_of_C#1's_move": "31° from the c axis", "isotopes_in_r²SCAN": [{"change": "¹³C in place of ¹²C at C#1", "wavenumber_cm⁻¹": 990, "shift_cm⁻¹": -24.7}], "by_method_cm⁻¹": {"r²SCAN": 1014, "HSE06": 1072, "PBEsol": 1008, "RPBE": 992}, "methods'_range_as_%_of_their_mean": 7.8}, {"r²SCAN_wavenumber_cm⁻¹": 916, "degeneracy": 1, "lies": "4% above the host's phonon bands, but so near them that the longest longitudinal optical waves, which the cell lacks, may reach it", "shares_of_its_kinetic_energy": {"C#1": 0.32, "O#4": 0.2, "O#3": 0.17, "O#2": 0.15}, "moves_for_a_longest_of_1": {"C#1": "0.71 -0.69 0.13", "O#2": "0.21 0.43 -0.36", "O#3": "-0.54 -0.02 -0.33", "O#4": "-0.25 0.33 0.54"}, "changes_of_bonds_with_those_moves": {"C#1–O#2": 0.46, "C#1–O#3": 1.06, "C#1–O#4": 1.05}, "direction_of_C#1's_move": "83° from the c axis", "isotopes_in_r²SCAN": [{"change": "¹³C in place of ¹²C at C#1", "wavenumber_cm⁻¹": 906, "shift_cm⁻¹": -10.5}], "by_method_cm⁻¹": {"r²SCAN": 916, "HSE06": 948, "PBEsol": 888, "RPBE": 886}, "methods'_range_as_%_of_their_mean": 6.8}], "light_atoms_in_r²SCAN": [{"atom": "C#1", "neighbours_Å": {"O#2": 1.357, "O#3": 1.413, "O#4": 1.419}, "principal_axes": [{"axis": "-0.81 -0.34 0.47", "force_constant_eV/Å²": 44.3, "own_wavenumber_cm⁻¹": 1002, "quartiles_cm⁻¹": [710, 1160, 1160]}, {"axis": "0.34 0.39 0.86", "force_constant_eV/Å²": 32.8, "own_wavenumber_cm⁻¹": 863, "quartiles_cm⁻¹": [540, 1010, 1010]}, {"axis": "-0.48 0.86 -0.21", "force_constant_eV/Å²": 23.9, "own_wavenumber_cm⁻¹": 736, "quartiles_cm⁻¹": [590, 750, 920]}]}], "bonds_by_method_Å": {"C#1–O#2": {"r²SCAN": 1.357, "HSE06": 1.351, "PBEsol": 1.36, "RPBE": 1.365}}, "host_crystal": {"primitive_cell_Å": ["-4.7596 0.0000 0.0000", "2.3798 -4.1219 0.0000", "-2.3798 1.3740 4.3321"], "supercell_matrices": {"80 sites": [[-2, -2, 0], [-2, 0, 0], [0, 0, -2]]}}, "run_times": ["r²SCAN relaxation, force constants and local modes, in VASP, in the small cell (80 atoms): 3,846 s on 16 vCPUs (AMD EPYC).", "HSE06 relaxation and displacements, in VASP, in the small cell (80 atoms): 2,813 s on 32 vCPUs (AMD EPYC).", "PBEsol relaxation and displacements, in VASP, in the small cell (80 atoms): 687 s on 16 vCPUs (AMD EPYC).", "RPBE relaxation and displacements, in VASP, in the small cell (80 atoms): 528 s on 16 vCPUs (Intel Xeon).", "r²SCAN single point at another spin, in VASP, in the small cell (80 atoms): 209 s on 16 vCPUs (AMD EPYC)."]}